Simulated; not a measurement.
{"reaction": "HfF4 + Zn(C2H5)2 → Hf(C2H5)F3 + Zn(C2H5)F", "what": "Exchange of ligands in the gas: F on Hf changes places with C2H5 on the Zn of Zn(C2H5)2.", "about": "One reaction of two uncharged molecules in the gas. The first is a precursor for atomic layer or chemical vapour deposition, a fragment of one or the product of its earlier exchanges, and the other a co-reactant, etchant, by-product or radical that it may meet. Such reactions run where doses overlap, and are only analogues of those on a surface. The reaction was listed by rule, so the same pair may react faster in another way, and its molecules may never have been made. Each is taken as a monomer, though some, such as BH3 and many of Al's, dimerise. Formulas show which atoms are joined, and no multiple bonds.", "method": {"program": "PySCF 2.15.1, in Gaussian basis sets with density fitting. Elements beyond Kr have scalar-relativistic core potentials, and lighter ones no relativity.", "search": "The learned potential OrbMol-v2 searched each molecule's shapes, conformers and spins. It sought the path from random guesses with the bonds half made, and by drawing the free molecules together, and followed each saddle down on both sides. Isomers of one complex are taken to interconvert freely.", "structures": "The lowest few forms of each molecule and the lowest path's saddles were relaxed in ωB97X-D3(BJ), in def2-TZVP with def2-SVP on C and H. So were that path's intermediates, and the reactants' complex and the deepest one where the potential binds them by over 34 kJ/mol, in one whole spin. That functional also gave the harmonic vibrations (by finite differences), the dipoles, the Mayer bond orders and the Hirshfeld charges, whose free atoms are spherical, spin-restricted Hartree–Fock ones.", "energies": "Single points on those structures in def2-TZVPD, with no counterpoise correction. ωB97M-V is the main method, and each molecule has the spin that is lowest in it. Open shells are unrestricted, and so is a singlet saddle, pair's complex or molecule with a partly filled d shell, where ωB97X-D3(BJ) finds that lower. Those states were tested for stability only in that functional, from which the others start. The d⁰ molecules of Cr, Ru and Os were tested too, unless a doubt says otherwise, but are taken as open shells only where all four functionals prefer that by 8 kJ/mol or more, since exact exchange favours it. Other singlet molecules are restricted and untested. r²SCAN has no exact exchange, and usually puts barriers too low. Spin–orbit coupling is left out, but for the levels of free O, OH and halogen atoms, which are from separate first-order PBE0 runs in our DFT code.", "CCSD(T)": "On restricted Hartree–Fock orbitals with a frozen core, in def2-TZVPP, plus MP2's change on going to def2-QZVPP. It isn't extrapolated to a complete basis. Transition metals' outer s and p shells, and the d shells of Ga to Br and In to I, are correlated in these valence bases with no counterpoise correction, which overbinds their saddles and complexes (by up to 26 kJ/mol, or 39%, in a few tests in MP2).", "thermal_terms": "Ideal gases at 1 bar, of rigid rotors with unscaled harmonic vibrations, each in one conformer. The entropy of modes under about 100 cm⁻¹ is damped by Grimme's formula. All the methods share these terms.", "rates": "Transition-state theory from the free reactants over each saddle, with Eckart's tunnelling. That is in series with their meeting, as hard spheres 5 Å across, and with the products' parting, by detailed balance with such a meeting (or for a single product, with its falling apart at kT/h). They're forward rates, in the limit of high pressure, with any complex in a steady state. An error of 10 kJ/mol changes one eightfold at 300 °C. The shared entropies' error can be tenfold too, and isn't in the spread."}, "known_errors": ["Against measurements on small molecules, ωB97M-V missed three of our five marks. Its reaction enthalpies are off by 7 kJ/mol on average (8%) in 27 cases with no transition metal, which passed, and by 20 (24%) in 14 with one, which missed. Its 16 rates of abstraction are off threefold on average, which passed. Its 12 other rates are off twentyfold, and their changes between like cases by 106%, which missed. The worst are its only two of transition metals: Ti(NMe2)4 with NH3 is ten million times too slow, for no known reason, and Fe(CO)4 with H2, which changes spin, 20,000 times too fast. Its 20 activation energies are off by 7 kJ/mol (42%), which missed. In that order CCSD(T), which lacks that Ti case, is off by 6%, 16%, elevenfold, eightfold and 21%. Four more cases have no calculated rate. Nearly all the rates are of silanes and germanes, and none is of Mo, W, Ru, Rh or Ir, nor of an exchange between centres, a silylation, an addition to an oxo or a transfer of O.", "In 47 random cases with a rate, most of them small, a separate search from other random starts gave one over ten times higher in 1 (2%), by 300,000 times, and over ten times lower in 2.", "DFT refines only the potential's lowest saddle for a stage, unless that fails. "], "molecules": {"HfF4": {"spin": "singlet", "reacting_bonds": ["Hf–F 1.90 Å, order 0.98"], "charges_e": ["Hf +1.07"], "dipole_D": 0.01, "symmetry_number": 12}, "Zn(C2H5)2": {"spin": "singlet", "reacting_bonds": ["Zn–C 1.96 Å, order 0.97"], "charges_e": ["Zn +0.48"], "dipole_D": 0.13, "symmetry_number": 2}, "Hf(C2H5)F3": {"spin": "singlet", "reacting_bonds": ["Hf–C 2.20 Å, order 1.00"], "charges_e": ["Hf +0.95"], "dipole_D": 1.25, "symmetry_number": 1}, "Zn(C2H5)F": {"spin": "singlet", "reacting_bonds": ["Zn–F 1.76 Å, order 0.79"], "charges_e": ["Zn +0.56"], "dipole_D": 2.9, "symmetry_number": 1}}, "reaction_enthalpy_at_298_K_kJ_mol": {"ωB97M-V": 98.9, "PW6B95-D3(BJ)": 95.9, "PBE0-D3(BJ)": 96.5, "r²SCAN-D4": 99.1, "CCSD(T)": 106.2, "range": "10.3 kJ/mol, 10% of their mean size", "signs": "agree"}, "of_which_zero_point_kJ_mol": -1.3, "reaction_entropy_at_298_K_J_mol_K": 19.6, "ωB97M-V_reaction_free_energy_at_1_bar_kJ_mol": {"100 °C": 91.7, "200 °C": 89.9, "300 °C": 88.1, "400 °C": 86.3}, "paths": [{"whole_spin": "singlet", "tries": 88, "path": "The lowest found. A lower one may exist.", "stages": [{"no_barrier": "On the potential the free products can fall together into the reactants' complex with no barrier. ωB97X-D3(BJ) single points at 19 places on that approach, from +2 to -149 kJ/mol over those molecules in their lowest spins, show none over 4 kJ/mol, though one between two of them wouldn't show, and that functional and basis tend to bind more than ωB97M-V does."}], "lowest_complexes_found": [{"what": "the reactants' complex", "enthalpy_over_the_free_reactants_at_298_K_kJ_mol": {"ωB97M-V": -28.7, "PW6B95-D3(BJ)": -30.6, "PBE0-D3(BJ)": -22.0, "r²SCAN-D4": -30.6, "range": "8.6 kJ/mol, 31% of their mean size", "signs": "agree"}, "entropy_at_298_K_J_mol_K": -161.1, "parting": ["Hf–F 1.94 Å, order 0.87", "Zn–C 2.01 Å, order 0.76"], "forming": ["Hf–C 2.64 Å, order 0.26", "Zn–F 2.59 Å, order 0.07"], "charge_on_the_first_reactants_atoms_e": -0.21}]}], "rates": {"no_saddle": "The methods enter only by the reaction's free energy, so their agreement says nothing of the rate's error.", "°C": [100, 200, 300, 400], "log10_rate_constant_cm3_per_molecule_and_s": {"ωB97M-V": [-22.4, -19.5, -17.5, -16.2], "PW6B95-D3(BJ)": [-22.0, -19.1, -17.3, -15.9], "PBE0-D3(BJ)": [-22.1, -19.2, -17.3, -16.0], "r²SCAN-D4": [-22.5, -19.5, -17.6, -16.2], "CCSD(T)": [-23.5, -20.3, -18.2, -16.7], "range": [1.5, 1.2, 0.9, 0.8]}, "ωB97M-V_log10_chance_per_collision": [-12.8, -9.9, -8.0, -6.7], "ωB97M-V_limited_at_300_°C_by": "the products' parting, so this is only a ceiling, and the need to line up can make the real rate far lower"}, "run_times": ["search over shapes, conformers and spins, with the learned potential OrbMol-v2, 4 runs (5 to 15 atoms): 16 to 30 s each on 4 vCPUs (AMD EPYC, Intel Xeon).", "ωB97X-D3(BJ) relaxations and vibrations, and single points in four functionals, in PySCF, 3 runs (5 to 15 atoms): 80 to 316 s each on 8 vCPUs (AMD EPYC).", "ωB97X-D3(BJ) relaxations and vibrations, and single points in four functionals, in PySCF (9 atoms): 162 s on 4 vCPUs (AMD EPYC).", "search for a reaction's path, with the learned potential OrbMol-v2 (20 atoms): 567 s on 16 vCPUs (AMD EPYC).", "ωB97X-D3(BJ) single points along a path, in PySCF (20 atoms): 463 s on 16 vCPUs (AMD EPYC).", "ωB97X-D3(BJ) relaxation of a complex, its vibrations, and single points in four functionals, in PySCF (20 atoms): 1,448 s on 16 vCPUs (AMD EPYC).", "CCSD(T) in a triple-zeta basis, and MP2 in that and a quadruple-zeta one, in PySCF, 2 runs (5 to 9 atoms): 209 to 430 s each on 8 vCPUs (AMD EPYC).", "CCSD(T) in a triple-zeta basis, and MP2 in that and a quadruple-zeta one, in PySCF, 2 runs (11 to 15 atoms): 665 to 1,568 s each on 16 vCPUs (AMD EPYC, Intel Xeon)."]}